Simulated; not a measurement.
{"property": "nucleation of a metal on a surface: a small cluster, flat against heaped", "metal": "Ta", "atoms": 4, "substrate": "bare α-Al₂O₃(0001)", "series": ["Ta clusters on bare α-Al₂O₃(0001), by the number of atoms", "Clusters of 4 atoms on bare α-Al₂O₃(0001), by the metal", "Clusters of 4 Ta atoms, by the substrate"], "slab": "The slab was cut from the bulk crystal, with 4 Al–O₃–Al layers, of which the lowest is held. Its back is bare and relaxed. Its cell has 140 atoms.", "method": "Plane-wave PAW DFT, with a dipole correction, a 2×2 k-mesh and 0.03 eV of Gaussian smearing, from which the energies are extrapolated to none. r²SCAN+rVV10 (cutoff 570 eV) chose the structures. PBEsol (510 eV) and rev-vdW-DF2 (510 eV) relaxed those again wherever they give a value, with no wider search. All are on r²SCAN+rVV10's lattice. HSE06+D3(BJ) (510 eV) gives single points on r²SCAN+rVV10's structures. In the DFT code each final energy had a search for lower electronic states with collinear spins, which doesn't try every magnetic order. There is no spin–orbit, zero-point or thermal term, and no vibrations were calculated. The free atom is in each method's lowest state, which needn't be the real atom's.", "search": "The learned potentials PET-MAD-S v1.6.0 and PET-OMat-S v1.0.0 (with D3) and a third one relaxed 450 random, grown and altered starts, and any that split or came within 4.3 Å of its periodic image was dropped. r²SCAN+rVV10 at 450 eV on a 1×1 k-mesh shifted off Γ began to relax 18 of their low structures, and went on with 6, of which 3 had the full settings. A potential also chose some of the relaxations' steps, but every structure here ends on DFT's own forces (at most 0.06 eV/Å, or 0.08 in the other relaxed methods).", "definitions": "A cluster is heaped if an atom sits on top of others, or stands over 1.2 Å above one and clearly further from the slab, so an upright one counts. Any other is called flat, and can be tilted, puckered or even three-dimensional. Either may be a saddle. One under which a bond of the slab has parted counts apart, as reacted. Reactions, alloying and defects weren't searched for. But for their difference, the energies are of the lower of flat and heaped, and a positive binding is a gain.", "known_errors": "This method missed our own marks against measurements. In r²SCAN+rVV10, dimers' binding on metals had a median error of 47% (0.09 eV; always guessing the measured median gives 34%), too strong in 6 of 14, with the right sign in 10 of 11 changes over 0.1 eV. Lone atoms' binding, nearly all on metals, had a median error of 26% (0.53 eV; always guessing the measured median gives 15%), too strong in 21 of 26, with the right sign in 48 of 62 changes over 0.1 eV. Whether the flat cluster of six is the lower gave the observed wetting in 50 of 59 pairs, and wrongly said 'wets' in 9 and 'does not wet' in 0, while guessing that metals alone are wetted gets 50. No nitride, silica or passivated face was among these. A search of twice the effort from another seed, on 25 random pairs of this sort, ended over 0.1 eV lower for 8 of 129 structures and as much higher for 1 (by at most 1.2 eV, or 11% of that one's binding against free atoms). It found 6 forms that the first hadn't, and missed 3. With a denser mesh (and a metal one layer thicker) or a wider sheet, the binding per atom of 12 clusters of four against free atoms moved by at most 0.09 eV (2%). Heaped less flat moved by at most 0.11 eV (10% of its mean size), but for one case whose new search missed the lowest heap, by 2.0 eV.", "note": "Its flat form's atoms differ in height by 1.6 Å, so that form isn't a level layer.", "energies_eV": {"heaped less flat, for the whole cluster (positive if flat is lower)": {"r²SCAN+rVV10": 0.61, "PBEsol": 0.61, "rev-vdW-DF2": 0.56, "HSE06+D3(BJ)": 0.57}, "binding per atom, against lone adatoms": {"r²SCAN+rVV10": 1.91, "PBEsol": 2.23, "rev-vdW-DF2": 2.04, "HSE06+D3(BJ)": 1.89}, "binding of the last atom, against a lone adatom": {"r²SCAN+rVV10": 2.91, "PBEsol": 3.24, "rev-vdW-DF2": 3.05}, "energy per atom over the bulk metal": {"r²SCAN+rVV10": 2.59, "PBEsol": 2.65, "rev-vdW-DF2": 2.47}, "binding per atom, against free atoms": {"r²SCAN+rVV10": 5.71, "PBEsol": 6.29, "rev-vdW-DF2": 5.79, "HSE06+D3(BJ)": 5.56}, "binding against two clusters, of 2 and 2 atoms": {"r²SCAN+rVV10": 4.07, "PBEsol": 4.48, "rev-vdW-DF2": 4.22, "HSE06+D3(BJ)": 4.14}}, "agreement_on_the_sign": {"heaped less flat, for the whole cluster (positive if flat is lower)": "all 4 methods agree", "binding per atom, against lone adatoms": "all 4 methods agree"}, "structures_in_r²SCAN+rVV10": {"surface_cell_ang": [[12.58, 0.0], [-6.29, 10.89]], "flat": {"shape": "three-dimensional", "raised_atoms": 0, "distances_between_neighbours_ang": [2.53, 2.63, 2.64, 2.65, 2.74], "each_atom's_nearest_in_the_slab_ang": ["O 2.13, O 2.17, O 2.30", "O 2.35", "O 2.11, O 2.21", "Al 2.71"], "heights_over_the_clean_slab's_highest_atom_but_H_ang": [1.44, 2.07, 1.5, 3.05], "largest_move_of_a_slab_atom_but_H_ang": 0.55, "bader_charge_e": 1.24, "atoms'_Hirshfeld_moments_muB": [-0.3, -0.8, 0.6, -0.1], "moment_of_the_cell_muB": 0.0, "highest_filled_and_lowest_empty_level_on_the_mesh_from_the_vacuum_eV": [-4.04, -3.29], "binding_within_the_cluster_lifted_off_and_frozen_eV": 13.75, "binding_of_that_frozen_cluster_to_the_slab_eV": 9.1, "distance_to_its_periodic_image_ang": 8.9, "atoms_from_its_middle_ang": ["Ta 0.07 -2.03 -0.58", "Ta 1.40 0.28 0.06", "Ta -0.57 1.94 -0.51", "Ta -0.89 -0.19 1.03"], "nearest_slab_atoms_ang": ["O 0.46 1.87 -2.35", "O -0.34 -0.88 -2.32", "O 1.33 -2.75 -2.19", "O -1.98 1.37 -2.11", "O -1.16 -3.19 -2.15", "O 2.29 -0.08 -2.09", "O -1.14 3.77 -2.10", "Al -1.89 -0.32 -1.48", "Al 1.79 2.89 -1.51", "Al 2.65 -1.75 -1.51", "Al -0.06 -2.30 -3.55", "Al -0.90 2.36 -3.51", "Al -0.92 -4.86 -1.59", "Al 0.85 0.27 -3.14"]}, "heaped": {"shape": "three-dimensional", "raised_atoms": 1, "distances_between_neighbours_ang": [2.56, 2.56, 2.57, 2.62, 2.62, 2.62], "each_atom's_nearest_in_the_slab_ang": ["O 2.18", "O 2.19", "O 4.55", "O 2.18"], "heights_over_the_clean_slab's_highest_atom_but_H_ang": [1.9, 1.91, 4.07, 1.9], "largest_move_of_a_slab_atom_but_H_ang": 0.43, "bader_charge_e": 0.71, "atoms'_Hirshfeld_moments_muB": [0.6, 0.6, 1.4, 0.6], "moment_of_the_cell_muB": 4.0, "highest_filled_and_lowest_empty_level_on_the_mesh_from_the_vacuum_eV": [-4.06, -3.01], "binding_within_the_cluster_lifted_off_and_frozen_eV": 15.82, "binding_of_that_frozen_cluster_to_the_slab_eV": 6.41, "distance_to_its_periodic_image_ang": 10.3, "atoms_from_its_middle_ang": ["Ta -0.89 1.18 -0.54", "Ta -0.58 -1.36 -0.54", "Ta 0.00 0.00 1.62", "Ta 1.47 0.18 -0.54"], "nearest_slab_atoms_ang": ["O 1.53 -0.43 -2.64", "O -0.41 1.54 -2.64", "O -1.13 -1.13 -2.64", "Al 0.92 2.62 -2.02", "Al -2.73 -0.51 -2.02", "Al 1.80 -2.12 -2.02", "O 2.43 1.97 -2.59", "O -2.93 1.11 -2.59", "O 0.49 -3.10 -2.59", "O 4.06 -0.03 -2.54", "O -2.01 3.52 -2.54", "O -2.05 -3.51 -2.55", "Al 0.00 -0.01 -3.56"]}}, "states_in_HSE06+D3(BJ)": {"flat": {"moment_of_the_cell_muB": 0.0, "highest_filled_and_lowest_empty_level_on_the_mesh_from_the_vacuum_eV": [-4.15, -2.94]}, "heaped": {"moment_of_the_cell_muB": 4.0, "highest_filled_and_lowest_empty_level_on_the_mesh_from_the_vacuum_eV": [-4.14, -2.65]}, "clean slab": {"band_edges_from_the_vacuum_on_a_3x3_mesh_through_Gamma_eV": [-7.36, -1.19]}, "D3's_part_of_heaped_less_flat_which_can_jump_with_coordination_eV": 0.22}, "lone_adatom": {"binding_against_the_free_atom_eV": {"r²SCAN+rVV10": 3.8, "PBEsol": 4.06, "rev-vdW-DF2": 3.75, "HSE06+D3(BJ)": 3.67}, "in_r²SCAN+rVV10": {"each_atom's_nearest_in_the_slab_ang": ["O 2.08, O 2.15, O 2.15"], "heights_over_the_clean_slab's_highest_atom_but_H_ang": [1.36], "largest_move_of_a_slab_atom_but_H_ang": 0.6, "bader_charge_e": 0.73, "atoms'_Hirshfeld_moments_muB": [1.3], "moment_of_the_cell_muB": 1.0, "highest_filled_and_lowest_empty_level_on_the_mesh_from_the_vacuum_eV": [-4.2, -3.07]}}, "free_atom's_unpaired_electrons": {"r²SCAN+rVV10": 3.0, "PBEsol": 3.0, "rev-vdW-DF2": 3.0, "HSE06+D3(BJ)": 3.0}, "bulk_metal_cohesive_energy_eV": {"r²SCAN+rVV10": 8.3, "PBEsol": 8.93, "rev-vdW-DF2": 8.26}, "clean_slab_in_r²SCAN+rVV10": {"band_edges_from_the_vacuum_on_a_3x3_mesh_through_Gamma_eV": [-6.64, -1.28]}, "other_runs": "Those of the lone adatom, the clean slab and the other references are in this pair's record of two atoms, and each smaller cluster's in its own.", "run_times": ["relaxations with a learned potential, and not DFT, 5 runs (144 atoms): 1 to 25 s each on one shared H100.", "search for a cluster's structures on the learned potential PET-MAD-S v1.6.0 (144 atoms): 1,698 s on 8 vCPUs (AMD EPYC).", "search for a cluster's structures on the learned potential PET-OMat-S v1.0.0 (144 atoms): 872 s on 8 vCPUs (AMD EPYC).", "r²SCAN+rVV10 points of a first look at a cluster, in the DFT code, 12 runs (144 atoms): 275 to 774 s each on 8 vCPUs (AMD EPYC).", "r²SCAN+rVV10 points of a first look at a cluster (first steps chosen on PET-MAD-S v1.6.0, corrected to them), in the DFT code, 3 runs (144 atoms): 397 to 517 s each on 8 vCPUs (AMD EPYC).", "r²SCAN+rVV10 points of a first look at a cluster (first steps chosen on PET-OMat-S v1.0.0, corrected to them), in the DFT code, 3 runs (144 atoms): 288 to 655 s each on 8 vCPUs (AMD EPYC).", "r²SCAN+rVV10 points that relax a cluster (first steps chosen on PET-OMat-S v1.0.0, corrected to them), in the DFT code, 2 runs (144 atoms): 366 to 546 s each on 8 vCPUs (AMD EPYC).", "r²SCAN+rVV10 points that relax a cluster, in the DFT code, 4 runs (144 atoms): 233 to 877 s each on 8 vCPUs (AMD EPYC).", "r²SCAN+rVV10 points that relax a cluster, with the search for lower states (first steps chosen on PET-OMat-S v1.0.0, corrected to them), in the DFT code (144 atoms): 2,921 s on 16 vCPUs (AMD EPYC).", "r²SCAN+rVV10 points that relax a cluster, with the search for lower states, in the DFT code, 2 runs (144 atoms): 805 to 1,267 s each on 16 vCPUs (AMD EPYC).", "PBEsol points that relax a cluster, with the search for lower states (first steps chosen on PET-OMat-S v1.0.0, corrected to them), in the DFT code (144 atoms): 1,676 s on 16 vCPUs (AMD EPYC).", "rev-vdW-DF2 points that relax a cluster, with the search for lower states (first steps chosen on PET-OMat-S v1.0.0, corrected to them), in the DFT code (144 atoms): 1,446 s on 16 vCPUs (AMD EPYC).", "HSE06+D3(BJ) single point of a cluster on its slab, with the search for lower states, in the DFT code, 2 runs (144 atoms): 99 to 157 s each on one H100.", "r²SCAN+rVV10 single points of a cluster lifted off its slab, with the search for lower states, in the DFT code, 2 runs (4 atoms): 148 to 171 s each on 8 vCPUs (AMD EPYC).", "PBEsol points that relax a cluster, with the search for lower states, in the DFT code (144 atoms): 650 s on 16 vCPUs (AMD EPYC).", "rev-vdW-DF2 points that relax a cluster, with the search for lower states, in the DFT code (144 atoms): 527 s on 16 vCPUs (AMD EPYC)."]}